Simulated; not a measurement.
{"reaction": "Ru(acac)2(CO)2 + SiH2Cl2 → Ru(acac)Cl(CO)2 + SiH2ClOC(CH3)(CHC(CH3)(O))", "what": "Exchange of ligands in the gas: acac on Ru changes places with Cl on the Si of SiH2Cl2.", "abbreviations": {"acac": "acetylacetonate, C5H7O2"}, "about": "One reaction of two uncharged molecules in the gas. The first is a precursor for atomic layer or chemical vapour deposition, a fragment of one or the product of its earlier exchanges, and the other a co-reactant, etchant, by-product or radical that it may meet. Such reactions run where doses overlap, and are only analogues of those on a surface. The reaction was listed by rule, so the same pair may react faster in another way, and its molecules may never have been made. Each is taken as a monomer, though some, such as BH3 and many of Al's, dimerise. Formulas show which atoms are joined, and no multiple bonds.", "method": {"program": "PySCF 2.15.1, in Gaussian basis sets with density fitting. Elements beyond Kr have scalar-relativistic core potentials, and lighter ones no relativity.", "search": "The learned potential OrbMol-v2 searched each molecule's shapes, conformers and spins. It sought the path from random guesses with the bonds half made, and by drawing the free molecules together, and followed each saddle down on both sides. Isomers of one complex are taken to interconvert freely.", "structures": "The lowest few forms of each molecule and the lowest path's saddles were relaxed in ωB97X-D3(BJ), in def2-TZVP with def2-SVP on C and H. So were that path's intermediates, and the reactants' complex and the deepest one where the potential binds them by over 34 kJ/mol, in one whole spin. That functional also gave the harmonic vibrations (by finite differences), the dipoles, the Mayer bond orders and the Hirshfeld charges, whose free atoms are spherical, spin-restricted Hartree–Fock ones. A structure that is marked as repeated is ωB97X-V's instead, as are its vibrations.", "energies": "Single points on those structures in def2-TZVPD, with no counterpoise correction. ωB97M-V is the main method, and each molecule has the spin that is lowest in it. Open shells are unrestricted, and so is a singlet saddle, pair's complex or molecule with a partly filled d shell, where ωB97X-D3(BJ) finds that lower. Those states were tested for stability only in that functional, from which the others start. The d⁰ molecules of Cr, Ru and Os were tested too, unless a doubt says otherwise, but are taken as open shells only where all four functionals prefer that by 8 kJ/mol or more, since exact exchange favours it. Other singlet molecules are restricted and untested. r²SCAN has no exact exchange, and usually puts barriers too low. Spin–orbit coupling is left out, but for the levels of free O, OH and halogen atoms, which are from separate first-order PBE0 runs in our DFT code.", "thermal_terms": "Ideal gases at 1 bar, of rigid rotors with unscaled harmonic vibrations, each in one conformer. The entropy of modes under about 100 cm⁻¹ is damped by Grimme's formula. All the methods share these terms.", "rates": "Transition-state theory from the free reactants over each saddle, with Eckart's tunnelling. That is in series with their meeting, as hard spheres 5 Å across, and with the products' parting, by detailed balance with such a meeting (or for a single product, with its falling apart at kT/h). They're forward rates, in the limit of high pressure, with any complex in a steady state. An error of 10 kJ/mol changes one eightfold at 300 °C. The shared entropies' error can be tenfold too, and isn't in the spread."}, "known_errors": ["Against measurements on small molecules, ωB97M-V missed three of our five marks. Its reaction enthalpies are off by 7 kJ/mol on average (8%) in 27 cases with no transition metal, which passed, and by 20 (24%) in 14 with one, which missed. Its 16 rates of abstraction are off threefold on average, which passed. Its 12 other rates are off twentyfold, and their changes between like cases by 106%, which missed. The worst are its only two of transition metals: Ti(NMe2)4 with NH3 is ten million times too slow, for no known reason, and Fe(CO)4 with H2, which changes spin, 20,000 times too fast. Its 20 activation energies are off by 7 kJ/mol (42%), which missed. In that order CCSD(T), which lacks that Ti case, is off by 6%, 16%, elevenfold, eightfold and 21%. Four more cases have no calculated rate. Nearly all the rates are of silanes and germanes, and none is of Mo, W, Ru, Rh or Ir, nor of an exchange between centres, a silylation, an addition to an oxo or a transfer of O.", "In 47 random cases with a rate, most of them small, a separate search from other random starts gave one over ten times higher in 1 (2%), by 300,000 times, and over ten times lower in 2.", "DFT refines only the potential's lowest saddle for a stage, unless that fails. "], "molecules": {"Ru(acac)2(CO)2": {"spin": "singlet", "reacting_bonds": ["Ru–O 2.05 Å, order 0.52; summed over that group's 2 donor atoms, 0.96"], "charges_e": ["Ru +0.45"], "dipole_D": 2.99, "symmetry_number": 2}, "SiH2Cl2": {"spin": "singlet", "reacting_bonds": ["Si–Cl 2.04 Å, order 1.18"], "charges_e": ["Si +0.35"], "dipole_D": 1.23, "symmetry_number": 2}, "Ru(acac)Cl(CO)2": {"spin": "singlet", "reacting_bonds": ["Ru–Cl 2.31 Å, order 1.01"], "charges_e": ["Ru +0.46"], "dipole_D": 6.25, "symmetry_number": 1}, "SiH2ClOC(CH3)(CHC(CH3)(O))": {"spin": "singlet", "reacting_bonds": ["Si–O 1.72 Å, order 0.87; summed over that group's 2 donor atoms, 1.38"], "charges_e": ["Si +0.35"], "dipole_D": 7.0, "symmetry_number": 1}}, "reaction_enthalpy_at_298_K_kJ_mol": {"ωB97M-V": 82.0, "PW6B95-D3(BJ)": 70.8, "PBE0-D3(BJ)": 72.4, "r²SCAN-D4": 86.9, "range": "16.1 kJ/mol, 21% of their mean size", "signs": "agree"}, "of_which_zero_point_kJ_mol": -0.3, "reaction_entropy_at_298_K_J_mol_K": 38.0, "ωB97M-V_reaction_free_energy_at_1_bar_kJ_mol": {"100 °C": 67.6, "200 °C": 63.3, "300 °C": 59.1, "400 °C": 54.7}, "paths": [{"whole_spin": "singlet", "tries": 224, "path": "The lowest found. A lower one may exist.", "stages": [{"repeated": "So it was repeated in ωB97X-V, which gave any structure and vibrations here. ", "saddle_between": "the reactants' complex and the products' complex, by descents on the potential, whose saddle is like this one", "imaginary_mode_cm-1": "93i", "enthalpy_over_the_free_reactants_at_298_K_kJ_mol": {"ωB97M-V": 72.7, "PW6B95-D3(BJ)": 72.5, "PBE0-D3(BJ)": 81.0, "r²SCAN-D4": 91.0, "range": "18.5 kJ/mol, 23% of their mean size", "signs": "agree"}, "of_which_zero_point_kJ_mol": 0.6, "entropy_at_298_K_J_mol_K": -189.9, "parting": ["Ru–O 2.12 Å, order 0.39; summed over that group's 2 donor atoms, 0.47", "Si–Cl 2.31 Å, order 0.72"], "forming": ["Ru–Cl 3.08 Å, order 0.24", "Si–O 1.73 Å, order 0.80"], "charge_on_the_first_reactants_atoms_e": 0.42, "structure_Å": "Ru 0.00 0.00 0.00; C -1.13 2.47 3.83; H -2.07 3.03 3.99; H -0.31 2.97 4.37; H -1.23 1.45 4.24; C -0.80 2.37 2.38; O 0.28 1.64 2.08; C -1.53 2.94 1.39; H -2.37 3.59 1.66; C -1.14 2.90 0.00; C -1.56 4.04 -0.88; H -0.96 4.92 -0.62; H -2.62 4.30 -0.70; H -1.41 3.79 -1.94; O -0.44 2.00 -0.53; C 0.31 -3.99 1.56; H -0.35 -4.64 2.15; H 0.58 -4.48 0.61; H 1.25 -3.81 2.12; C -0.30 -2.65 1.27; O 0.34 -1.96 0.41; C -1.48 -2.26 1.94; H -1.91 -2.97 2.64; C -2.16 -1.05 1.75; C -3.46 -0.79 2.46; H -3.39 0.17 3.00; H -4.27 -0.69 1.72; H -3.72 -1.59 3.17; O -1.78 -0.09 0.98; C 1.73 0.15 -0.81; O 2.75 0.21 -1.30; C -0.74 -0.48 -1.59; O -1.22 -0.80 -2.58; Cl 1.66 4.11 2.67; Si 1.93 1.93 2.50; H 2.31 1.76 3.91; H 2.86 2.08 1.37; Cl 2.11 -0.36 2.20"}], "lowest_complexes_found": [{"what": "the products' complex", "enthalpy_over_the_free_reactants_at_298_K_kJ_mol": {"ωB97M-V": -41.8, "PW6B95-D3(BJ)": -41.2, "PBE0-D3(BJ)": -35.7, "r²SCAN-D4": -25.0, "range": "16.8 kJ/mol, 47% of their mean size", "signs": "agree"}, "entropy_at_298_K_J_mol_K": -179.8, "parting": ["Ru–O 3.82 Å, order 0.00", "Si–Cl 3.34 Å, order 0.07"], "forming": ["Ru–Cl 2.38 Å, order 0.83", "Si–O 1.72 Å, order 0.89; summed over that group's 2 donor atoms, 1.59"], "other_bonds_between_the_two": ["Ru–Cl 2.49 Å, order 0.46"], "charge_on_the_first_reactants_atoms_e": 0.27}]}], "rates": {"°C": [100, 200, 300, 400], "log10_rate_constant_cm3_per_molecule_and_s": {"ωB97M-V": [-26.6, -24.2, -22.7, -21.6], "PW6B95-D3(BJ)": [-26.5, -24.2, -22.7, -21.5], "PBE0-D3(BJ)": [-27.7, -25.1, -23.4, -22.2], "r²SCAN-D4": [-29.1, -26.2, -24.3, -23.0], "range": [2.6, 2.0, 1.6, 1.5]}, "ωB97M-V_log10_chance_per_collision": [-16.9, -14.7, -13.2, -12.1], "ωB97M-V_limited_at_300_°C_by": "a saddle", "ωB97M-V_tunnelling_factor_at_the_highest_saddle": [1.0, 1.0, 1.0, 1.0]}, "run_times": ["search over shapes, conformers and spins, with the learned potential OrbMol-v2 (33 atoms): 311 s on 16 vCPUs (AMD EPYC).", "ωB97X-D3(BJ) relaxations and vibrations, and single points in four functionals, in PySCF (33 atoms): 7,561 s on 32 vCPUs (AMD EPYC).", "search over shapes, conformers and spins, with the learned potential OrbMol-v2, 3 runs (5 to 20 atoms): 13 to 197 s each on 4 vCPUs (AMD EPYC, Intel Xeon).", "ωB97X-D3(BJ) relaxations and vibrations, and single points in four functionals, in PySCF (5 atoms): 66 s on 4 vCPUs (AMD EPYC).", "ωB97X-D3(BJ) relaxations and vibrations, and single points in four functionals, in PySCF (20 atoms): 5,301 s on 16 vCPUs (Intel Xeon).", "ωB97X-D3(BJ) relaxations and vibrations, and single points in four functionals, in PySCF (18 atoms): 779 s on 8 vCPUs (AMD EPYC).", "search for a reaction's path, with the learned potential OrbMol-v2, 2 runs (38 atoms): 3,923 to 3,958 s each on 16 vCPUs (AMD EPYC).", "ωB97X-D3(BJ) saddle search and vibrations, and single points in four functionals, in PySCF (38 atoms): 16,413 s on 32 vCPUs (Intel Xeon).", "ωB97X-V saddle search and vibrations, and single points in four functionals, in PySCF (38 atoms): 22,104 s on 32 vCPUs (AMD EPYC).", "ωB97X-D3(BJ) relaxation of a complex, its vibrations, and single points in four functionals, in PySCF (38 atoms): 16,870 s on 32 vCPUs (AMD EPYC)."]}